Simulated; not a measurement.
{"material": "I4₁md NbAs(101) on I4/mmm La₂O₂Te(103)", "family": "metals on semiconductors and insulators", "design": {"substrate": "La2O2Te", "film": "NbAs", "fit": 1}, "method": "One abrupt interface between two stoichiometric slabs in vacuum, at 0 K, with the film strained to the substrate. Indices are on the axes of each space group's standard setting. Each crystal was relaxed beforehand in r²SCAN+rVV10 in VASP. The learned potential PET-MAD ranked its faces and endings, and with D3 chose the arrangement, and but for magnetic metals and some other magnets set the film's thinning and inner displacements and each slab's far face, which DFT holds as they are. r²SCAN+rVV10 in our DFT code (PAW, 480 eV, dipole correction) relaxed up to 6 Å on each side of the interface, and the same atoms of each slab alone, for up to three pairs of endings. The values are those of the pair with the highest work of separation less the cost of its two cuts, which is the potential's less what the bare slabs gain in DFT. Band edges are those of the unstrained bulk crystals in HSE06, plus any spin–orbit shift from r²SCAN in VASP, lined up by the atoms' potentials in each slab's middle, and followed to the interface along any field there.", "check_against_measurements": {"summary": "The barriers were compared with published measurements on 249 pairs, whatever face was measured and with a pair's two barriers related by its measured gap, and were 0.45 eV off for electrons and 0.53 for holes (root mean square), with the largest misses on wide gaps. Their differences between two substrates under one metal beat predicting none, though for electrons only narrowly without the gaps of over 5 eV, but those between two metals on one substrate didn't: they were 0.44 eV off against 0.38, though 70% of those measured at 0.2 eV or more had the right sign. The works were compared with those of 62 pairs, mostly from liquid drops on ceramics or glass and then raised by 28% (the median by which the solid metals' calculated surface energies exceed their liquids' measured surface tensions), and were 0.76 J/m² too high on average, most of all on nitrides, SiC and diamond, and their differences were worse than predicting none (1.04 against 0.54 J/m²). The dipole is unchecked. Where two metals' barriers were calculated to differ by 0.65 eV or more, the measured difference was typically a third of that, so a ranking of metals is the calculation's, and may not hold in real contacts. The 25 electron barriers that were calculated at 0.6 eV or less, with 1.5 eV or more for holes, were 0.5 eV too low on average. About a fifth of the library was added after this comparison: most of its magnets, ordered alloys and semimetals, every crystal of over 24 atoms, and those with Pr, Nd or a noble gas. Eleven electron barriers with those metals, seven of them Cr's, were then 0.77 eV off, or 0.43 without Cr on BN, which was 2.2 eV too low. Three more were stopped unfinished.", "properties": {"electron barrier": {"bar": "missed, with an error in a change of substrate of 0.63 eV, against a bar of 0.40 and 1.31 for predicting no change", "least_change_taken_as_resolved": "0.65 eV"}, "hole barrier": {"bar": "missed, with an error in a change of substrate of 0.80 eV, against a bar of 0.40 and 1.71 for predicting no change", "least_change_taken_as_resolved": "0.8 eV"}}, "failed": {"a barrier's change between two metals on one substrate": "an error of 0.44 eV, against a bar of 0.40 and 0.38 for predicting no change", "work of separation": "an error in a change of 1.04 J/m², against a bar of 0.45 and 0.54 for predicting no change"}}, "known_limit": "Against measurements of liquid metals on crystals with a gap, this method's works of separation did worse than predicting no change. They are those of ideal, clean faces, and can be many times the measured ones, above all on diamond, SiC and nitrides. Our DFT code often warns that a k-mesh, which is shifted off Γ, lacks the crystal's symmetry. For 107 bulk crystals with that warning, the HSE06 gaps were within 0.1 eV of VASP's. Its effect on the slabs is untested.", "warnings": ["Nothing tests whether the two crystals would react, or whether this interface could be grown. Other faces, endings or oxygen contents can give very different values."], "caution": "Some of these results are doubtful; see the notes after them.", "substrate": {"formula": "La2O2Te", "space_group": "I4/mmm", "lattice_lengths_A": [4.113, 4.113, 13.07], "face": "(103)", "cells_in_the_ending": 1, "outer_planes_before_relaxing": "O, La₂Te at 0.7 Å, O at 1.5 Å, O at 3.0 Å", "hse06_gap_eV": 2.62, "r2scan_rvv10_gap_without_spin_orbit_coupling_eV": 2.46, "spin_orbit_coupling_included": true, "bare_ionisation_energy_eV": 4.29, "bare_electron_affinity_eV": 1.67}, "film": {"formula": "NbAs", "space_group": "I4_1md", "lattice_lengths_A": [3.454, 3.454, 11.718], "face": "(101)", "cells_in_the_ending": 1, "outer_planes_before_relaxing": "As, Nb at 0.6 Å, Nb at 1.4 Å, As at 2.5 Å", "note": "The lattice lengths are the unstrained crystal's, and the bare levels the strained film's.", "bare_work_function_eV": 4.54}, "fit": "5 cells of NbAs(101) on 3 of La₂O₂Te(103), with [15-1] along [3-3-1], in 110.9 Å² and 185 atoms; the film is strained by +4.1% and +1.0% in the plane and −2.1% along its normal", "values": {"electron_barrier_eV": 1.04, "hole_barrier_eV": 1.58, "work_of_separation_J_per_m2": 1.07, "shortest_distance_across_A": 1.92, "interface_dipole_eV": 1.83}, "standard_errors": {}, "definitions": {"electron_barrier_eV": "The substrate's conduction edge less the Fermi level.", "hole_barrier_eV": "The Fermi level less the substrate's valence edge.", "work_of_separation_J_per_m2": "The energy to part the interface into two relaxed slabs, with the film still strained.", "shortest_distance_across_A": "The shortest distance between an atom of the substrate and one of the film.", "interface_dipole_eV": "How far joining raises the film's levels against the substrate's, from where a common vacuum level puts them."}, "search": ["the learned potential PET-MAD, with D3's dispersion, relaxed 32 placings of 2 pairs of endings, and has a work of separation of 1.19 J/m² for this one", "La₂O₂Te ends, before relaxing and in one cell of its face, in O, La₂Te at 0.7 Å, O at 1.5 Å, O at 3.0 Å", "NbAs ends, before relaxing and in one cell of its face, in As, Nb at 0.6 Å, Nb at 1.4 Å, As at 2.5 Å"], "other_endings": ["in the same DFT with NbAs ending in As, As at 0.8 Å, Nb at 1.4 Å, Nb at 2.2 Å, which ranks 0.34 J/m² behind: electron barrier 2.10 eV, hole barrier 0.52 eV, dipole +1.56 eV and work of separation 0.94 J/m² (its joined cell's furthest atom, of O, moved 0.27 Å)"], "bonding": "shortest distance across 1.92 Å (Nb–O, the film's atom first); contacts within 1.17 times their covalent radii and 0.7 Å of both atoms' shortest: Nb–O 1.8 per nm² at 1.92–2.15 Å, Nb–Te 3.6 per nm² at 2.90–3.11 Å, As–La 5.4 per nm² at 2.96–3.55 Å, Nb–La 1.8 per nm² at 3.46–4.18 Å", "structure": {"cell_A": [[-6.17, -8.987, 0.0], [6.17, -8.987, 0.0], [0.0, 0.0, 48.0]], "symbols": "O La Te La O O La Te La O O La Te La O O La Te La O O La Te La O O La Te La O O La Te La O O La Te La O O La Te La O O La Te La O O La Te La O O La Te La O O La Te La O O La Te La O O La Te La O O La Te La O O La Te La O O La Te La O O La Te La O O La Te La O O La Te La O As Nb Nb As As Nb Nb As As Nb Nb As As Nb Nb As As Nb Nb As As Nb Nb As As Nb Nb As As Nb Nb As As Nb Nb As As Nb Nb As As Nb Nb As As Nb Nb As As Nb Nb As As Nb Nb As As Nb Nb As As Nb Nb As As Nb Nb As As Nb Nb As As Nb Nb As As Nb Nb As", "substrate_atoms": 105, "positions_from_the_learned_potential_A": [[0.0, -4.94, 7.29], [-0.0, -7.22, 7.96], [-0.01, -1.06, 7.96], [-2.06, -4.08, 7.99], [-2.06, -6.32, 8.7], [0.0, -7.66, 10.22], [4.11, -9.98, 10.82], [0.0, -3.89, 10.9], [-2.06, -6.81, 11.06], [-0.0, -0.09, 11.68], [4.11, -10.47, 13.16], [-2.06, -3.76, 13.83], [0.0, -6.68, 13.91], [0.0, -0.61, 13.98], [0.0, -2.89, 14.66], [-2.06, -4.3, 16.15], [-2.06, -6.59, 16.83], [4.11, -9.5, 16.9], [0.0, -3.44, 16.97], [0.0, -5.72, 17.65], [-2.06, -7.13, 19.14], [-0.0, -0.42, 19.82], [-2.06, -3.34, 19.89], [0.0, -6.26, 19.96], [-0.0, -8.54, 20.64], [-0.0, -0.92, 22.14], [-0.04, -3.2, 22.78], [-2.08, -6.3, 23.32], [4.09, -9.01, 22.93], [4.09, -11.28, 23.64], [-0.08, -3.62, 25.05], [-0.0, -5.84, 25.98], [-1.34, -9.0, 27.42], [4.12, -11.58, 26.02], [-0.95, -4.2, 27.46], [-2.06, -13.93, 7.29], [4.11, -7.22, 7.96], [-2.06, -10.05, 7.96], [2.05, -4.08, 7.99], [2.06, -6.32, 8.7], [4.11, -7.66, 10.22], [-4.12, -9.98, 10.82], [-2.06, -12.88, 10.9], [2.06, -6.81, 11.06], [-2.06, -9.07, 11.68], [-4.11, -10.47, 13.16], [2.06, -3.76, 13.83], [4.11, -6.68, 13.91], [-2.06, -9.6, 13.98], [-2.06, -11.88, 14.66], [2.06, -4.3, 16.15], [2.06, -6.59, 16.83], [-4.11, -9.5, 16.9], [-2.06, -12.42, 16.97], [-2.06, -14.7, 17.65], [2.06, -7.13, 19.14], [-2.06, -9.41, 19.82], [2.06, -3.34, 19.89], [4.11, -6.26, 19.96], [4.11, -8.54, 20.64], [-2.05, -9.91, 22.17], [-2.02, -12.19, 22.8], [2.05, -6.11, 22.78], [-4.14, -9.05, 22.91], [-4.09, -11.29, 23.58], [-1.97, -12.64, 25.19], [4.04, -6.02, 25.92], [2.06, -8.86, 25.56], [-4.13, -11.83, 25.83], [2.03, -5.13, 25.93], [2.06, -13.93, 7.29], [-4.12, -7.22, 7.96], [2.05, -10.05, 7.96], [-0.01, -13.07, 7.99], [-0.0, -15.3, 8.7], [-4.11, -7.66, 10.22], [-0.0, -9.98, 10.82], [2.06, -12.88, 10.9], [-0.0, -15.8, 11.06], [2.06, -9.07, 11.68], [0.0, -10.47, 13.16], [-0.0, -12.75, 13.83], [-4.11, -6.68, 13.91], [2.06, -9.6, 13.98], [2.06, -11.88, 14.66], [0.0, -13.29, 16.15], [-0.0, -15.57, 16.83], [-0.0, -9.5, 16.9], [2.06, -12.42, 16.97], [2.06, -14.7, 17.65], [-0.0, -16.12, 19.14], [2.06, -9.41, 19.82], [0.0, -12.33, 19.89], [-4.11, -6.26, 19.96], [-4.11, -8.54, 20.64], [2.06, -9.95, 22.1], [2.08, -12.19, 22.84], [-0.01, -15.12, 23.03], [0.05, -9.02, 22.92], [0.03, -11.3, 23.65], [2.11, -12.77, 25.2], [1.84, -14.96, 25.91], [0.02, -17.9, 26.04], [0.05, -11.81, 25.98], [-0.13, -14.19, 26.87], [2.44, -9.03, 40.71], [0.28, -9.03, 39.47], [2.95, -7.23, 38.8], [-1.27, -7.23, 38.34], [1.61, -9.03, 37.37], [-0.83, -9.02, 36.38], [2.06, -7.23, 35.52], [-2.22, -7.23, 35.01], [0.62, -9.02, 34.18], [-1.82, -9.03, 33.15], [1.07, -7.23, 32.29], [2.98, -9.01, 31.79], [-0.39, -9.04, 31.03], [3.39, -7.17, 29.91], [0.25, -7.37, 29.24], [2.12, -9.04, 28.67], [2.44, -12.63, 40.71], [0.28, -12.62, 39.47], [2.95, -10.82, 38.8], [-1.27, -10.82, 38.34], [1.61, -12.62, 37.37], [-0.83, -12.62, 36.38], [2.06, -10.82, 35.52], [-2.22, -10.82, 35.01], [0.62, -12.62, 34.18], [-1.79, -12.62, 33.14], [1.08, -10.82, 32.3], [2.96, -12.61, 31.81], [-0.35, -12.63, 30.92], [3.4, -10.84, 29.94], [0.21, -10.72, 29.23], [2.03, -12.54, 28.49], [-3.73, -7.24, 40.71], [0.28, -16.22, 39.47], [-3.22, -5.43, 38.8], [-1.27, -14.42, 38.34], [-4.56, -7.23, 37.37], [-0.83, -16.21, 36.38], [2.06, -14.42, 35.52], [-2.22, -14.42, 35.01], [0.62, -16.21, 34.18], [4.39, -7.22, 33.12], [1.09, -14.41, 32.29], [-3.2, -7.22, 31.79], [-0.33, -16.19, 30.87], [-2.85, -5.38, 29.94], [0.09, -14.34, 28.98], [-4.18, -7.17, 28.63], [-3.73, -10.83, 40.71], [0.28, -1.84, 39.47], [-3.22, -9.03, 38.8], [4.9, -9.02, 38.34], [-4.56, -10.82, 37.37], [-0.83, -1.83, 36.38], [-4.11, -9.03, 35.52], [3.95, -9.03, 35.01], [0.62, -1.83, 34.18], [4.37, -10.81, 33.13], [-5.09, -9.02, 32.28], [-3.2, -10.84, 31.79], [-0.35, -1.81, 30.93], [-2.78, -9.03, 29.91], [-5.99, -9.03, 29.04], [-4.22, -10.9, 28.68], [2.44, -5.44, 40.71], [0.28, -5.43, 39.47], [-3.22, -12.62, 38.8], [-1.27, -3.63, 38.34], [1.61, -5.43, 37.37], [-0.83, -5.43, 36.38], [2.06, -3.63, 35.52], [-2.22, -3.63, 35.01], [0.62, -5.43, 34.18], [-1.8, -5.43, 33.14], [1.08, -3.64, 32.3], [2.96, -5.43, 31.82], [-0.4, -5.45, 30.93], [-2.8, -12.69, 29.92], [0.01, -3.69, 29.06], [1.93, -5.47, 28.65]], "relaxed_positions_A": [[0.0, -4.94, 7.29], [-0.0, -7.22, 7.96], [-0.01, -1.06, 7.96], [-2.06, -4.08, 7.99], [-2.06, -6.32, 8.7], [0.0, -7.66, 10.22], [4.11, -9.98, 10.82], [0.0, -3.89, 10.9], [-2.06, -6.81, 11.06], [-0.0, -0.09, 11.68], [4.11, -10.47, 13.16], [-2.06, -3.76, 13.83], [0.0, -6.68, 13.91], [0.0, -0.61, 13.98], [0.0, -2.89, 14.66], [-2.06, -4.3, 16.15], [-2.06, -6.59, 16.83], [4.11, -9.5, 16.9], [0.0, -3.44, 16.97], [0.0, -5.72, 17.65], [-2.06, -7.13, 19.14], [0.0, -0.42, 19.82], [-2.06, -3.34, 19.89], [0.0, -6.26, 19.96], [0.0, -8.54, 20.64], [0.01, -0.95, 22.13], [-0.03, -3.24, 22.82], [-2.08, -6.32, 23.26], [4.09, -9.04, 22.95], [4.09, -11.31, 23.65], [-0.1, -3.7, 25.06], [0.02, -5.93, 25.98], [-1.32, -9.04, 27.47], [4.12, -11.64, 26.08], [-0.83, -4.23, 27.5], [-2.06, -13.93, 7.29], [4.11, -7.22, 7.96], [-2.06, -10.05, 7.96], [2.05, -4.08, 7.99], [2.06, -6.32, 8.7], [4.11, -7.66, 10.22], [-4.12, -9.98, 10.82], [-2.06, -12.88, 10.9], [2.06, -6.81, 11.06], [-2.06, -9.07, 11.68], [-4.11, -10.47, 13.16], [2.06, -3.76, 13.83], [4.11, -6.68, 13.91], [-2.06, -9.6, 13.98], [-2.06, -11.88, 14.66], [2.06, -4.3, 16.15], [2.06, -6.59, 16.83], [-4.11, -9.5, 16.9], [-2.06, -12.42, 16.97], [-2.06, -14.7, 17.65], [2.06, -7.13, 19.14], [-2.06, -9.41, 19.82], [2.06, -3.34, 19.89], [4.11, -6.26, 19.96], [4.11, -8.54, 20.64], [-2.06, -9.94, 22.17], [-2.02, -12.24, 22.87], [2.03, -6.11, 22.74], [-4.14, -9.08, 22.92], [-4.08, -11.32, 23.63], [-1.98, -12.71, 25.24], [4.05, -6.1, 26.05], [2.06, -8.9, 25.53], [-4.15, -11.9, 25.9], [2.03, -5.2, 26.05], [2.06, -13.93, 7.29], [-4.12, -7.22, 7.96], [2.05, -10.05, 7.96], [-0.01, -13.07, 7.99], [-0.0, -15.3, 8.7], [-4.11, -7.66, 10.22], [-0.0, -9.98, 10.82], [2.06, -12.88, 10.9], [-0.0, -15.8, 11.06], [2.06, -9.07, 11.68], [0.0, -10.47, 13.16], [0.0, -12.75, 13.83], [-4.11, -6.68, 13.91], [2.06, -9.6, 13.98], [2.06, -11.88, 14.66], [0.0, -13.29, 16.15], [0.0, -15.57, 16.83], [0.0, -9.5, 16.9], [2.06, -12.42, 16.97], [2.06, -14.7, 17.65], [0.0, -16.12, 19.14], [2.06, -9.41, 19.82], [0.0, -12.33, 19.89], [-4.11, -6.26, 19.96], [-4.11, -8.54, 20.64], [2.06, -9.98, 22.08], [2.08, -12.21, 22.89], [-0.0, -15.13, 23.0], [0.05, -9.07, 22.93], [0.01, -11.33, 23.69], [2.13, -12.83, 25.21], [1.85, -15.01, 25.96], [0.05, -17.94, 25.98], [0.04, -11.89, 26.04], [-0.09, -14.24, 26.92], [2.42, -9.06, 40.8], [0.26, -9.05, 39.56], [2.93, -7.25, 38.89], [-1.28, -7.25, 38.43], [1.59, -9.05, 37.46], [-0.85, -9.05, 36.47], [2.05, -7.25, 35.61], [-2.23, -7.25, 35.1], [0.61, -9.05, 34.26], [-1.81, -9.05, 33.23], [1.06, -7.25, 32.38], [2.96, -9.04, 31.89], [-0.39, -9.07, 31.1], [3.41, -7.24, 30.02], [0.28, -7.41, 29.29], [2.18, -9.07, 28.7], [2.42, -12.65, 40.8], [0.26, -12.64, 39.56], [2.93, -10.85, 38.89], [-1.28, -10.85, 38.43], [1.59, -12.64, 37.46], [-0.85, -12.64, 36.47], [2.05, -10.85, 35.61], [-2.23, -10.85, 35.1], [0.61, -12.64, 34.26], [-1.79, -12.64, 33.19], [1.07, -10.86, 32.39], [2.95, -12.65, 31.9], [-0.34, -12.65, 30.97], [3.41, -10.87, 30.05], [0.27, -10.72, 29.29], [2.08, -12.58, 28.55], [-3.75, -7.26, 40.8], [0.26, -16.24, 39.56], [-3.23, -5.46, 38.89], [-1.28, -14.44, 38.43], [-4.58, -7.25, 37.46], [-0.85, -16.24, 36.47], [2.05, -14.44, 35.61], [-2.23, -14.44, 35.1], [0.61, -16.24, 34.26], [4.39, -7.25, 33.19], [1.06, -14.44, 32.36], [-3.22, -7.25, 31.86], [-0.33, -16.23, 30.92], [-2.86, -5.43, 30.01], [0.08, -14.35, 29.06], [-4.2, -7.21, 28.67], [-3.75, -10.85, 40.8], [0.26, -1.86, 39.56], [-3.23, -9.05, 38.89], [4.89, -9.05, 38.43], [-4.58, -10.85, 37.46], [-0.85, -1.86, 36.47], [-4.12, -9.05, 35.61], [3.94, -9.05, 35.1], [0.61, -1.86, 34.26], [4.38, -10.84, 33.21], [-5.11, -9.04, 32.37], [-3.22, -10.84, 31.87], [-0.35, -1.82, 31.01], [-2.77, -9.05, 29.98], [-6.06, -9.11, 29.08], [-4.21, -10.9, 28.73], [2.42, -5.46, 40.8], [0.26, -5.45, 39.56], [-3.23, -12.65, 38.89], [-1.28, -3.66, 38.43], [1.59, -5.45, 37.46], [-0.85, -5.45, 36.47], [2.05, -3.66, 35.61], [-2.23, -3.66, 35.1], [0.61, -5.45, 34.26], [-1.79, -5.46, 33.2], [1.05, -3.66, 32.37], [2.96, -5.44, 31.9], [-0.39, -5.46, 30.97], [-2.79, -12.67, 30.0], [0.0, -3.66, 29.13], [1.93, -5.5, 28.84]], "largest_force_eV_per_A": 0.028}, "notes_on_the_results": {"warnings": ["The joined cell has rearranged, moving an atom of O in La₂O₂Te by 1.8 Å, and another search could end elsewhere."]}, "run_times": ["structure search with the learned potential PET-MAD and D3 (185 atoms): 315 s on 16 vCPUs (AMD EPYC).", "r²SCAN+rVV10 potentials and edges of a bulk crystal in our DFT code (5 atoms): 6 s on 16 vCPUs (AMD EPYC).", "HSE06 band edges of a bulk crystal in our DFT code (5 atoms): 17 s on 16 vCPUs (Intel Xeon).", "r²SCAN+rVV10 relaxation of a slab in our DFT code, 5 runs (80 to 185 atoms): 42 to 955 s each on 16 vCPUs (AMD EPYC, Intel Xeon).", "r²SCAN+rVV10 single point of a slab in our DFT code, 2 runs (185 atoms): 399 s each on 60 vCPUs (AMD EPYC, Intel Xeon).", "r²SCAN+rVV10 single point of a slab in our DFT code, 3 runs (80 to 105 atoms): 121 to 226 s each on 16 vCPUs (AMD EPYC, Intel Xeon)."]}